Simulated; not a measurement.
{"property": "nucleation of a metal on a surface: a small cluster, flat against heaped", "metal": "Mo", "atoms": 2, "substrate": "bare RuAl(110)", "series": ["Mo clusters on bare RuAl(110), by the number of atoms", "Clusters of 2 atoms on bare RuAl(110), by the metal", "Clusters of 2 Mo atoms, by the substrate"], "slab": "The slab was cut from the bulk crystal, with 4 atomic layers. The lowest 2 are held at the bulk's places. Its cell has 64 atoms. In r²SCAN+rVV10 this slab is slightly lower with weak magnetic moments, which may be an artefact of the functional.", "method": "Plane-wave PAW DFT, with a dipole correction, a 3×3 k-mesh and 0.15 eV of Gaussian smearing, from which the energies are extrapolated to none. PBEsol (cutoff 420 eV) chose the structures. r²SCAN+rVV10 (450 eV) and RPBE (420 eV) relaxed those again wherever they give a value, with no wider search. All are on r²SCAN+rVV10's lattice. In the DFT code each final energy had a search for lower electronic states with collinear spins, which doesn't try every magnetic order. There is no spin–orbit, zero-point or thermal term, and no vibrations were calculated. The free atom is in each method's lowest state, which needn't be the real atom's.", "search": "The learned potentials PET-MAD-S v1.6.0 and PET-OMat-S v1.0.0 (with D3) and a third one relaxed 350 random, grown and altered starts, and any that split or came within 4.3 Å of its periodic image was dropped. PBEsol at 420 eV on a 2×2 k-mesh shifted off Γ began to relax 7 of their low structures, and went on with 2, of which 1 had the full settings. A potential also chose some of the relaxations' steps, but every structure here ends on DFT's own forces (at most 0.06 eV/Å, or 0.08 in the other relaxed methods).", "definitions": "A cluster is heaped if an atom sits on top of others, or stands over 1.2 Å above one and clearly further from the slab, so an upright one counts. Any other is called flat, and can be tilted, puckered or even three-dimensional. Either may be a saddle. One under which a bond of the slab has parted counts apart, as reacted. Reactions, alloying and defects weren't searched for. But for their difference, the energies are of the lower of flat and heaped, and a positive binding is a gain.", "known_errors": "This method missed our own marks against measurements. In r²SCAN+rVV10, dimers' binding on metals had a median error of 47% (0.09 eV; always guessing the measured median gives 34%), too strong in 6 of 14, with the right sign in 10 of 11 changes over 0.1 eV. Lone atoms' binding, nearly all on metals, had a median error of 26% (0.53 eV; always guessing the measured median gives 15%), too strong in 21 of 26, with the right sign in 48 of 62 changes over 0.1 eV. Whether the flat cluster of six is the lower gave the observed wetting in 50 of 59 pairs, and wrongly said 'wets' in 9 and 'does not wet' in 0, while guessing that metals alone are wetted gets 50. No nitride, silica or passivated face was among these. A search of twice the effort from another seed, on 25 random pairs of this sort, ended over 0.1 eV lower for 8 of 129 structures and as much higher for 1 (by at most 1.2 eV, or 11% of that one's binding against free atoms). It found 6 forms that the first hadn't, and missed 3. With a denser mesh (and a metal one layer thicker) or a wider sheet, the binding per atom of 12 clusters of four against free atoms moved by at most 0.09 eV (2%). Heaped less flat moved by at most 0.11 eV (10% of its mean size), but for one case whose new search missed the lowest heap, by 2.0 eV.", "doubts": ["Some of these results are doubtful; see the notes after them."], "energies_eV": {"binding per atom, against lone adatoms": {"PBEsol": -0.03, "r²SCAN+rVV10": 0.07, "RPBE": 0.06}, "binding of the last atom, against a lone adatom": {"PBEsol": -0.05, "r²SCAN+rVV10": 0.13, "RPBE": 0.11}, "energy per atom over the bulk metal": {"PBEsol": 1.46, "r²SCAN+rVV10": 1.4, "RPBE": 1.35}, "binding per atom, against free atoms": {"PBEsol": 5.66, "r²SCAN+rVV10": 4.58, "RPBE": 4.31}}, "agreement_on_the_sign": {"binding per atom, against lone adatoms": "too close to tell, as a value is within 0.04 eV of zero"}, "forms_not_found": {"heaped": "The potentials' search gave no heaped structure, so DFT tried none."}, "structures_in_PBEsol": {"surface_cell_ang": [[11.91, 0.0], [-5.95, 8.42]], "flat": {"shape": "a line", "raised_atoms": 0, "distances_between_neighbours_ang": [2.89], "each_atom's_nearest_in_the_slab_ang": ["Ru 2.33, Ru 2.33, Al 2.49", "Ru 2.33, Ru 2.33, Al 2.49"], "heights_over_the_clean_slab's_highest_atom_but_H_ang": [1.73, 1.73], "largest_move_of_a_slab_atom_but_H_ang": 0.3, "bader_charge_e": 0.05, "atoms'_Hirshfeld_moments_muB": [0.0, 0.0], "moment_of_the_cell_muB": 0.0, "work_function_eV": 4.07, "binding_within_the_cluster_lifted_off_and_frozen_eV": 1.69, "binding_of_that_frozen_cluster_to_the_slab_eV": 9.64, "distance_to_its_periodic_image_ang": 8.1, "atoms_from_its_middle_ang": ["Mo 0.00 -1.45 0.00", "Mo 0.00 1.45 0.00"], "nearest_slab_atoms_ang": ["Ru 1.49 2.11 -1.66", "Ru 1.49 -2.11 -1.66", "Ru -1.49 -2.11 -1.66", "Ru -1.49 2.11 -1.66", "Al 0.00 0.00 -2.03", "Al 0.00 4.27 -1.67", "Al 0.00 -4.27 -1.67"]}}, "lone_adatom": {"binding_against_the_free_atom_eV": {"PBEsol": 5.69, "r²SCAN+rVV10": 4.52, "RPBE": 4.25}, "in_PBEsol": {"each_atom's_nearest_in_the_slab_ang": ["Ru 2.26, Ru 2.26"], "heights_over_the_clean_slab's_highest_atom_but_H_ang": [1.61], "largest_move_of_a_slab_atom_but_H_ang": 0.13, "bader_charge_e": -0.16, "atoms'_Hirshfeld_moments_muB": [0.0], "moment_of_the_cell_muB": 0.0, "work_function_eV": 4.24}}, "free_atom's_unpaired_electrons": {"PBEsol": 6.0, "r²SCAN+rVV10": 6.0, "RPBE": 6.0}, "bulk_metal_cohesive_energy_eV": {"PBEsol": 7.12, "r²SCAN+rVV10": 5.99, "RPBE": 5.65}, "clean_slab_in_PBEsol": {"work_function_eV": 4.78}, "notes_on_the_results": {"doubts": ["The program questioned the state or energy of the lone adatom in r²SCAN+rVV10 (unconfirmed_state), the flat cluster in r²SCAN+rVV10 (unconfirmed_state) and the clean slab in r²SCAN+rVV10 (lower_energy_magnetic_state).", "The clean slab is magnetic in r²SCAN+rVV10, which may be an artefact, and the energies there include whatever of that magnetism the metal quenches."]}, "run_times": ["relaxations with a learned potential, and not DFT, 5 runs (65 to 66 atoms): 1 to 14 s each on one shared H100.", "search for a cluster's structures on the learned potential PET-MAD-S v1.6.0, 2 runs (65 to 66 atoms): 103 to 251 s each on 8 vCPUs (Intel Xeon).", "search for a cluster's structures on the learned potential PET-OMat-S v1.0.0, 2 runs (65 to 66 atoms): 70 to 152 s each on 8 vCPUs (Intel Xeon).", "PBEsol points of a first look at a cluster, in the DFT code, 6 runs (65 to 66 atoms): 79 to 156 s each on 8 vCPUs (AMD EPYC, Intel Xeon).", "PBEsol points of a first look at a cluster (first steps chosen on PET-MAD-S v1.6.0, corrected to them), in the DFT code, 3 runs (65 to 66 atoms): 99 to 137 s each on 8 vCPUs (AMD EPYC, Intel Xeon).", "PBEsol points of a first look at a cluster (first steps chosen on PET-OMat-S v1.0.0, corrected to them), in the DFT code (66 atoms): 79 s on 8 vCPUs (AMD EPYC).", "PBEsol points that relax a cluster, with the search for lower states (first steps chosen on PET-MAD-S v1.6.0, corrected to them), in the DFT code, 2 runs (65 to 66 atoms): 168 to 173 s each on 16 vCPUs (AMD EPYC).", "r²SCAN+rVV10 points that relax a cluster, with the search for lower states (first steps chosen on PET-MAD-S v1.6.0, corrected to them), in the DFT code, 2 runs (65 to 66 atoms): 1,297 to 1,314 s each on 16 vCPUs (AMD EPYC, Intel Xeon).", "RPBE points that relax a cluster, with the search for lower states (first steps chosen on PET-MAD-S v1.6.0, corrected to them), in the DFT code, 2 runs (65 to 66 atoms): 181 to 200 s each on 16 vCPUs (AMD EPYC, Intel Xeon).", "PBEsol single points of a cluster lifted off its slab, with the search for lower states, in the DFT code (2 atoms): 31 s on 8 vCPUs (Intel Xeon).", "r²SCAN+rVV10 relaxation of a clean slab (64 atoms): 774 s on 16 vCPUs (AMD EPYC).", "PBEsol relaxation of a clean slab, 2 runs (64 atoms): 38 to 125 s each on 16 vCPUs (AMD EPYC).", "test of whether clusters break a slab's bonds, on the learned potential PET-MAD-S v1.6.0 (68 atoms): 79 s on 4 vCPUs (Intel Xeon).", "test of whether clusters break a slab's bonds, on the learned potential PET-OMat-S v1.0.0 (68 atoms): 46 s on 4 vCPUs (Intel Xeon).", "drawing of a cluster's random starts, 14 runs (65 to 70 atoms): 1 to 3 s each on 4 vCPUs (Intel Xeon).", "RPBE relaxation of a clean slab, 2 runs (64 atoms): 53 to 185 s each on 16 vCPUs (AMD EPYC, Intel Xeon).", "PBEsol single point of a clean slab, with the search for lower states, in the DFT code (64 atoms): 132 s on 16 vCPUs (AMD EPYC).", "PBEsol states of a free atom in the DFT code (1 atoms): 10 s on 8 vCPUs (AMD EPYC).", "PBEsol relaxation of a bulk metal in the DFT code (1 atoms): 7 s on 8 vCPUs (AMD EPYC).", "r²SCAN+rVV10 single point of a clean slab, with the search for lower states, in the DFT code (64 atoms): 672 s on 16 vCPUs (Intel Xeon).", "r²SCAN+rVV10 states of a free atom in the DFT code (1 atoms): 25 s on 8 vCPUs (AMD EPYC).", "r²SCAN+rVV10 relaxation of a bulk metal in the DFT code (1 atoms): 9 s on 8 vCPUs (AMD EPYC).", "RPBE single point of a clean slab, with the search for lower states, in the DFT code (64 atoms): 166 s on 16 vCPUs (Intel Xeon).", "RPBE states of a free atom in the DFT code (1 atoms): 9 s on 8 vCPUs (AMD EPYC).", "RPBE relaxation of a bulk metal in the DFT code (1 atoms): 7 s on 8 vCPUs (AMD EPYC)."]}